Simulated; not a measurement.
{"series": "Wet etching by OH⁻ with N(CH₃)₄⁺, with 3 further water molecules: Si–GeH₃, with H or GeH₃ on the centre", "what_changes": "the number of GeH₃ groups on the centre", "about": "These values are gathered from the members' own records, and the series may have further members that aren't given here. A pair of members is compared in the methods that have both. The methods disagree on it if two put it in opposite orders, each by more than any stated margin, and it's otherwise too close to tell if one is within that margin. Signs are counted likewise. A percentage is null where the mean size is within the margin. Agreement between methods doesn't show that they're right.", "quantities": [{"quantity": "the free-energy barrier at 25 °C, in kJ/mol, as the largest rise from the separate reactants, their complex or an intermediate", "methods_and_checks": ["Each cluster is a free molecule, whose name gives the bond that breaks after a dash, or as atoms 1 and 2 of its SMILES, and one step's rate isn't a film's etch rate. The functionals' values are def2-TZVPD single points by PySCF 2.15.1, in SMD water unless another continuum is named, on B3LYP-D4's structures, which a learned potential proposed, and with B3LYP-D4's vibrations. Any CCSD(T) is Psi4 1.11's DLPNO, with MP2's correction to the basis limit and ωB97M-V's solvation. The separate reactants are the cluster alone, and the etchant with its waters, each at 1 mol/L but for water, which is pure. Every method's barrier is along the path whose top is the lowest found by ωB97M-V, though it may start from a minimum beside that path, and every method's highest free energy is on that same path, which needn't be the lowest by the other methods. These calculations missed their check against measurements. ωB97M-V's barriers are 13 kJ/mol (17%) off on average for molecules in water, and order 49 of 53 clearly different pairs rightly, but its differences are about as far off as the measured ones are large. Against films' etch rates it's 27 kJ/mol (30%) off for Si, Ge and their compounds, and 44 (54%) too low for metals' oxides. It orders only 24 of 35 clear pairs of films rightly, and wrongly makes nitride faster than silica in dilute HF, and Ge slower than Si in H₂O₂.", "Water's own path also runs in such a bath, so a barrier above water's doesn't mean that this etchant slows the step.", "The etchant's parts start together, and the cost of bringing them together from a dilute bath is left out."], "members": [{"member": "SiH₃–GeH₃", "note": "Associative. Its zero leaves out the coming together of C₄H₁₂N⁺ and OH⁻ from a dilute bath, whose free energy is +6 kJ/mol by ωB97M-V at 1 mol/L, from three waters round each.", "ωB97M-V": 45.9, "PBE0-D3(BJ)": 47.8, "r²SCAN-D4": 47.4, "LC-ωPBE-D3(BJ)": 49.6, "ωB97M-V in C-PCM": 39.2}, {"member": "SiH₂(GeH₃)–GeH₃", "note": "Associative. Its zero leaves out the coming together of C₄H₁₂N⁺ and OH⁻ from a dilute bath, whose free energy is +6 kJ/mol by ωB97M-V at 1 mol/L, from three waters round each.", "ωB97M-V": 44.3, "PBE0-D3(BJ)": 48.0, "r²SCAN-D4": 47.4, "LC-ωPBE-D3(BJ)": 49.2, "ωB97M-V in C-PCM": 37.7}, {"member": "SiH(GeH₃)₂–GeH₃", "note": "Associative. Its zero leaves out the coming together of C₄H₁₂N⁺ and OH⁻ from a dilute bath, whose free energy is +6 kJ/mol by ωB97M-V at 1 mol/L, from three waters round each.", "ωB97M-V": 47.1, "PBE0-D3(BJ)": 52.1, "r²SCAN-D4": 51.6, "LC-ωPBE-D3(BJ)": 53.1}, {"member": "Si(GeH₃)₃–GeH₃", "note": "Associative. Its zero leaves out the coming together of C₄H₁₂N⁺ and OH⁻ from a dilute bath, whose free energy is +6 kJ/mol by ωB97M-V at 1 mol/L, from three waters round each.", "ωB97M-V": 44.1, "PBE0-D3(BJ)": 57.1, "r²SCAN-D4": 59.9, "LC-ωPBE-D3(BJ)": 63.4, "ωB97M-V in C-PCM": 45.1}]}, {"quantity": "the path's highest free energy above the separate reactants at 25 °C, in kJ/mol", "methods_and_checks": ["Each cluster is a free molecule, whose name gives the bond that breaks after a dash, or as atoms 1 and 2 of its SMILES, and one step's rate isn't a film's etch rate. The functionals' values are def2-TZVPD single points by PySCF 2.15.1, in SMD water unless another continuum is named, on B3LYP-D4's structures, which a learned potential proposed, and with B3LYP-D4's vibrations. Any CCSD(T) is Psi4 1.11's DLPNO, with MP2's correction to the basis limit and ωB97M-V's solvation. The separate reactants are the cluster alone, and the etchant with its waters, each at 1 mol/L but for water, which is pure. Every method's barrier is along the path whose top is the lowest found by ωB97M-V, though it may start from a minimum beside that path, and every method's highest free energy is on that same path, which needn't be the lowest by the other methods. These calculations missed their check against measurements. ωB97M-V's barriers are 13 kJ/mol (17%) off on average for molecules in water, and order 49 of 53 clearly different pairs rightly, but its differences are about as far off as the measured ones are large. Against films' etch rates it's 27 kJ/mol (30%) off for Si, Ge and their compounds, and 44 (54%) too low for metals' oxides. It orders only 24 of 35 clear pairs of films rightly, and wrongly makes nitride faster than silica in dilute HF, and Ge slower than Si in H₂O₂.", "Water's own path also runs in such a bath, so a barrier above water's doesn't mean that this etchant slows the step.", "The etchant's parts start together, and the cost of bringing them together from a dilute bath is left out."], "members": [{"member": "SiH₃–GeH₃", "ωB97M-V": 45.9, "PBE0-D3(BJ)": 47.8, "r²SCAN-D4": 47.4, "LC-ωPBE-D3(BJ)": 49.6, "ωB97M-V in C-PCM": 39.2}, {"member": "SiH₂(GeH₃)–GeH₃", "ωB97M-V": 44.3, "PBE0-D3(BJ)": 48.0, "r²SCAN-D4": 47.4, "LC-ωPBE-D3(BJ)": 49.2, "ωB97M-V in C-PCM": 37.7}, {"member": "SiH(GeH₃)₂–GeH₃", "ωB97M-V": 47.1, "PBE0-D3(BJ)": 52.1, "r²SCAN-D4": 51.6, "LC-ωPBE-D3(BJ)": 53.1}, {"member": "Si(GeH₃)₃–GeH₃", "ωB97M-V": 44.1, "PBE0-D3(BJ)": 57.1, "r²SCAN-D4": 59.9, "LC-ωPBE-D3(BJ)": 63.4, "ωB97M-V in C-PCM": 45.1}]}]}